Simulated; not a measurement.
{"film": "amorphous Ga–Sn–Zn oxide (Ga:Sn:Zn = 1:2:4)", "atoms_in_a_cell": {"Ga": 10, "Sn": 20, "Zn": 40, "O": 95}, "method": "Plane-wave PAW calculations in our DFT code, on periodic amorphous cells of 52 to 72 metal atoms, which a learned potential quenched and r²SCAN relaxed. The other methods are single points there, and the nuclei are at rest. DD-PBE0 has 1/ε∞ of exact exchange, and HISS is a double range-separated hybrid. DD-RSH-CAM has Thomas and Fermi's range here, counting any filled outer d shells, which isn't fitted to ε(q) as the published method's is. In the gaps that share is 0.275 and that range 1.29 Å⁻¹, while for ε∞ DD-PBE0's share is 1.11 over r²SCAN's ε∞ of the cell. The structures are from the one k-point (¼, ¼, ¼), and the levels and masses from a 2×2×2 mesh that includes Γ. Permittivities are by perturbation theory, with the field on a shifted 2×2×2 mesh in r²SCAN, and at that one k-point in DD-PBE0, which lowered a hybrid's ε∞ by 1% in a cell of InGaZnO₄. The middle of the smooth cutoff is at 540 eV, or 510 in the hybrids and 570 in TASK, and the ageing's trials were at 330.", "film's_making": "The film is modelled by 6 cubic and periodic cells of 165 atoms, with no surface and no hydrogen of their own. They're fully oxidised (Ga at +3, Sn at +4, Zn at +2), so no cation dopes them, and they have no carriers. A learned potential cooled each from a melt, at 30 K/ps from 1,900 to 700 K, at no pressure. Its cations began mixed at random, and cells so small can't show whether they would separate. r²SCAN relaxed the cells to zero pressure, though a cube keeps a shear stress, mostly of 1 to 2 GPa, and aged them: it put a vacancy (neutral, and +2) or a proton at each O, or a hydride beside each metal atom, relaxed, undid that and relaxed again, and kept forms that were over 0.04 eV lower with no O–O or metal–metal bond. A wider search can still find lower ones. A sputtered or ALD film isn't made so, and its structure may differ.", "definitions": "The gap is from the highest filled level to the lowest empty one. The former is a localised tail state, so it isn't a Tauc gap. An edge's zero is the electrostatic potential within 0.5 Å of the O nuclei, less the free atom's, as a mean. It depends on the PAW datasets, so only changes between films in one method mean anything. Those aren't band offsets, since the zero moves with O's neighbours, as a core level does. The mass is the mean of three at the conduction band's minimum, with no carriers. The ions' part is harmonic and at fixed strain, and one soft mode can raise it greatly, so a film's is its cells' median. A metal atom is bonded to each O within 2.4 Å for Ga, 2.6 Å for Sn and 2.5 Å for Zn. The number of atoms that a state is spread over is the inverse of the sum of their shares' squares. Bragg strength is the mean of the three largest |⟨exp(ik·r)⟩|², and crystal-like atoms are counted by Steinhardt's q₆, each for the more ordered of the cations and the anions. A cell that passed 0.35 or 25% was dropped.", "known_errors": "The following tests are of the same methods in amorphous In–Ga–Zn oxides, and not in this film. In one cell of InGaZnO₄, Γ alone gave gaps within 0.05 eV (1.1%) of this mesh's in r²SCAN, TASK, HSE06, PBE0, DD-RSH-CAM and G₀W₀, and finer meshes raised r²SCAN's ε∞ by 0.4%. G₀W₀'s gap there, at Γ, was 21% wider from HSE06 than from r²SCAN. Before any ageing, eight cells of InGaZnO₄ that were three times as large had mean gaps at Γ 11 ± 4% narrower in r²SCAN and 7 ± 2% in HSE06 than eight of 168 atoms (with standard errors). So the gap isn't converged in size, probably since a larger cell holds a deeper tail state. In r²SCAN those cells were 1.3 ± 0.8% denser, and their mean bonds 0.1 to 0.2% longer. For ten cells drawn at random across the films, r²SCAN in VASP (at 600 eV, with its own PAW datasets) gave gaps at Γ 1.2 to 2.7% narrower than our DFT code's, and pressures of 0.8 to 1.1 GPa, which our DFT code's stiffnesses turn into 0.8 to 1.2% more volume. With harder datasets, at 750 eV and Γ alone, one of them had −0.6 GPa.", "lab_check": "Measured amorphous oxides with Sn, Si or Mg were compared with the nearest of our films, or with a mean of two. Films with W, Al, Hf or any other added cation weren't checked, nor were any masses, edges or permittivities. Four densities, of In–Si and In–Sn oxides, were 7.2% off in r²SCAN (root mean square), and their changes by 60% of the measured ones, which misses our bars of 5 and 50%. In–Si's three were 5 to 9% too high and In–Sn's 4% too low, but they were measured in different ways. With no bar set, ours were 16 and 21% denser than an ALD Sn–Zn oxide and SnO₂ from solution. The peaks of nine In–O, Sn–O and Zn–O bond lengths were 0.8% off (root mean square), within our bar of 2%. Against six measured gaps of oxides with Sn or Mg, HSE06's were 17 to 45% too narrow (31% on average), which misses our bar of 15%, r²SCAN's 63% and TASK's 36%, while DD-RSH-CAM's were on average 18% too wide. HISS's and DD-PBE0's were 12 and 15% off, either way (root mean squares). No method gave the changes from film to film better than guessing none, though the papers' ways of reading a gap differ by about as much as their films do. A measured gap is an extrapolated onset, which leaves out the tail states that set these.", "cell": 1, "structure_in_r²SCAN": {"cube's_side_Å": 12.6752, "positions_Å": ["Ga 2.568 3.337 10.321", "Ga 4.079 6.429 1.692", "Ga 2.452 10.274 11.736", "Ga 6.761 4.306 9.342", "Ga 8.710 12.546 0.211", "Ga 3.947 6.309 6.599", "Ga 7.719 2.764 1.076", "Ga 10.593 2.430 6.530", "Ga 10.047 10.287 11.025", "Ga 12.552 2.183 1.671", "Sn 7.238 9.102 5.264", "Sn 6.205 8.700 8.388", "Sn 7.450 12.017 3.176", "Sn 7.462 11.991 9.960", "Sn 2.501 8.413 9.086", "Sn 10.387 10.544 4.715", "Sn 2.288 1.424 3.802", "Sn 0.271 3.068 8.306", "Sn 10.379 4.791 9.246", "Sn 7.998 0.095 6.266", "Sn 7.733 2.985 4.445", "Sn 10.356 7.347 2.911", "Sn 0.197 5.764 1.472", "Sn 8.345 8.310 0.616", "Sn 1.040 7.046 4.289", "Sn 12.344 12.147 12.254", "Sn 0.196 12.621 6.435", "Sn 3.229 10.585 7.029", "Sn 5.042 1.783 2.113", "Sn 4.967 1.044 8.566", "Zn 9.284 5.340 5.535", "Zn 10.558 0.413 9.287", "Zn 6.827 6.330 3.434", "Zn 3.886 8.395 4.394", "Zn 5.612 11.515 0.314", "Zn 2.209 9.218 1.951", "Zn 7.011 6.289 6.513", "Zn 10.543 10.729 1.661", "Zn 1.965 6.843 11.820", "Zn 9.056 2.684 11.250", "Zn 0.132 3.676 4.533", "Zn 4.184 1.206 11.557", "Zn 0.032 8.980 6.697", "Zn 4.192 11.289 3.588", "Zn 11.904 5.641 6.761", "Zn 12.251 2.998 11.686", "Zn 1.150 10.774 4.063", "Zn 5.687 3.490 6.850", "Zn 4.411 6.236 10.115", "Zn 0.684 11.563 9.215", "Zn 2.478 12.416 1.181", "Zn 2.450 3.766 1.055", "Zn 8.130 2.022 8.532", "Zn 4.342 4.240 4.083", "Zn 10.243 4.200 2.883", "Zn 5.653 9.070 2.214", "Zn 6.842 5.548 12.294", "Zn 9.809 5.278 12.439", "Zn 11.691 7.912 9.704", "Zn 8.475 7.562 10.318", "Zn 10.595 0.971 3.847", "Zn 4.723 4.154 12.276", "Zn 4.617 10.991 9.850", "Zn 5.248 8.630 11.550", "Zn 10.339 10.598 7.912", "Zn 5.329 1.160 5.217", "Zn 9.587 7.672 7.368", "Zn 1.583 5.668 9.044", "Zn 2.747 2.933 6.710", "Zn 12.426 8.801 12.667", "O 1.923 8.992 7.209", "O 3.369 7.873 10.886", "O 2.533 11.079 2.549", "O 11.652 9.444 10.938", "O 0.119 6.816 12.463", "O 6.423 8.808 0.500", "O 5.927 7.565 10.070", "O 5.750 2.733 3.861", "O 10.257 11.705 12.227", "O 4.117 0.596 3.674", "O 4.362 1.817 6.776", "O 5.046 6.026 0.187", "O 8.480 3.403 2.646", "O 1.926 2.942 4.937", "O 4.329 10.466 11.800", "O 2.951 6.834 5.073", "O 8.955 1.645 0.280", "O 4.184 11.942 8.149", "O 1.761 8.975 0.135", "O 1.572 11.590 7.463", "O 3.596 1.882 9.806", "O 4.304 0.436 0.690", "O 8.357 7.520 5.753", "O 11.654 12.046 7.966", "O 5.743 4.808 10.716", "O 3.231 2.942 12.156", "O 0.045 7.120 5.968", "O 6.256 2.601 8.760", "O 7.384 5.027 4.865", "O 9.337 1.198 7.279", "O 5.527 0.193 10.344", "O 12.444 7.425 2.617", "O 10.251 6.621 10.040", "O 6.405 5.052 7.757", "O 10.616 8.653 4.391", "O 4.197 4.528 6.017", "O 1.665 8.898 3.847", "O 10.932 2.753 8.481", "O 8.691 11.477 1.705", "O 3.886 8.191 2.268", "O 1.732 11.979 12.153", "O 8.805 1.010 10.129", "O 11.501 1.114 5.547", "O 6.977 0.081 8.061", "O 9.345 11.143 9.523", "O 8.556 3.870 9.479", "O 3.890 10.240 5.192", "O 5.872 3.005 0.767", "O 6.459 12.213 5.003", "O 5.755 11.043 2.364", "O 11.965 1.363 0.168", "O 5.984 8.272 3.979", "O 11.550 2.648 3.126", "O 3.271 6.588 8.305", "O 12.110 3.744 6.314", "O 8.049 7.876 8.495", "O 8.296 7.207 2.404", "O 5.064 5.635 3.014", "O 5.445 7.466 6.704", "O 6.687 9.977 6.886", "O 10.666 3.959 11.167", "O 10.448 5.732 4.080", "O 8.719 9.167 11.510", "O 8.391 6.668 12.139", "O 7.282 11.861 11.993", "O 9.539 3.344 5.301", "O 0.441 3.773 0.821", "O 1.318 1.127 2.106", "O 1.466 12.573 4.803", "O 8.656 0.765 4.285", "O 8.164 4.090 12.489", "O 4.210 9.391 8.453", "O 8.298 10.295 4.039", "O 2.146 3.890 8.275", "O 12.325 10.661 0.904", "O 0.777 5.185 3.445", "O 9.995 5.679 7.342", "O 0.783 2.797 10.274", "O 12.308 10.654 5.536", "O 10.964 11.790 3.304", "O 12.350 5.040 8.684", "O 3.381 2.938 2.587", "O 2.370 5.783 1.160", "O 6.459 10.268 9.723", "O 2.704 5.178 10.672", "O 7.007 2.097 6.096", "O 1.050 1.544 7.356", "O 10.195 8.738 1.355", "O 1.987 10.245 9.945", "O 6.873 0.939 2.061", "O 0.863 7.412 9.591", "O 9.336 11.166 6.310", "O 12.199 12.580 10.362", "O 10.788 5.526 1.448", "O 11.097 8.808 7.859"], "greatest_shear_stress_from_being_held_cubic_GPa": 1.0}, "network_in_r²SCAN": {"percent_of_atoms_by_their_number_of_bonds": {"Ga": {"4": 70, "5": 30}, "Sn": {"4": 5, "5": 30, "6": 65}, "Zn": {"4": 68, "5": 32}, "O": {"2": 2, "3": 51, "4": 47}}, "bonds'_quartiles_Å": {"Ga–O": [1.836, 1.866, 1.89], "Sn–O": [2.007, 2.058, 2.11], "Zn–O": [1.964, 2.0, 2.063]}, "percent_of_linked_polyhedra_that_share": {"a corner": 81, "an edge": 19, "a face": 0}, "radius_of_a_cell's_widest_void_to_the_nuclei_Å": 2.4, "Bragg_strength": 0.21, "percent_of_crystal-like_atoms": 5, "mean_Bader_charges_e": {"Ga": 1.94, "Sn": 2.53, "Zn": 1.33, "O": -1.3}}, "edge_states_in_HSE06": {"highest_filled": {"atoms_that_it_is_spread_over": 9, "percent_on": {"Ga": 0, "Sn": 1, "Zn": 15, "O": 84}}, "lowest_empty": {"atoms_that_it_is_spread_over": 143, "percent_on": {"Ga": 5, "Sn": 19, "Zn": 25, "O": 52}}}, "warnings_on_these_values": ["permittivities: soft_polar_mode", "DD-PBE0's ε∞: coarse_field_mesh"], "values": {"gap, in eV": {"r²SCAN": 1.18, "TASK": 2.06, "HSE06": 2.3, "HISS": 3.2, "DD-PBE0": 3.24, "DD-RSH-CAM": 4.07}, "valence edge against a reference at the O atoms, in eV": {"r²SCAN": -9.88, "TASK": -10.34, "HSE06": -10.71, "HISS": -11.7, "DD-PBE0": -11.3, "DD-RSH-CAM": -12.13}, "conduction edge against a reference at the O atoms, in eV": {"r²SCAN": -8.7, "TASK": -8.29, "HSE06": -8.41, "HISS": -8.5, "DD-PBE0": -8.06, "DD-RSH-CAM": -8.06}, "electron's effective mass, in m₀": {"r²SCAN": 0.242, "TASK": 0.301, "HSE06": 0.267}, "optical permittivity ε∞": {"r²SCAN": 4.09, "DD-PBE0": 3.64}, "ions' part of the static permittivity": {"r²SCAN": 9.6}, "density, in g/cm³": {"r²SCAN": 5.88}, "mean Ga–O bond, in Å": {"r²SCAN": 1.882}, "mean Sn–O bond, in Å": {"r²SCAN": 2.07}, "mean Zn–O bond, in Å": {"r²SCAN": 2.029}, "mean number of bonds of Ga": {"r²SCAN": 4.3}, "mean number of bonds of Sn": {"r²SCAN": 5.6}, "mean number of bonds of Zn": {"r²SCAN": 4.33}, "mean number of bonds of O": {"r²SCAN": 3.45}}, "ageing_in_r²SCAN": {"trials": 1326, "distinct_lower_forms_found,_summed_over_their_rounds": 20, "lower_forms_taken": 4, "each_cell's_fall_in_energy_eV": [0.88], "like_trials_afterwards_at_random_sites": 24, "falls_of_over_0.04_eV_in_those": []}, "note_on_the_runs": "A run of the ageing, or of its test, holds up to about 50 relaxations, of which only the longest gives the steps and atoms below. A figure in a warning there is one run's.", "run_times": ["anneals by molecular dynamics, and relaxations with a learned potential, and not DFT, 3 runs (165 atoms): 122 to 930 s each on one shared H100.", "r²SCAN relaxation of the atoms and the volume, in our DFT code, 5 runs (165 atoms): 36 to 80 s each on 16 vCPUs (AMD EPYC).", "rough r²SCAN relaxations that age the cell, in our DFT code, 444 runs (164 to 166 atoms): 111 to 3,334 s each on 8 vCPUs (AMD EPYC, Intel Xeon).", "r²SCAN relaxations of the ageing's lower forms, in our DFT code, 4 runs (165 atoms): 65 to 324 s each on 16 vCPUs (AMD EPYC, Intel Xeon).", "permittivities by perturbation theory, in r²SCAN and then DD-PBE0, in our DFT code (165 atoms): 80 s on one H100.", "single points in r²SCAN, TASK, HSE06, HISS, DD-PBE0, DD-RSH-CAM, with the search for lower states, in our DFT code (165 atoms): 207 s on one H100.", "effective masses by perturbation theory, in r²SCAN, TASK and HSE06, in our DFT code (165 atoms): 23 s on one H100.", "r²SCAN relaxations that test the cell's ageing, in our DFT code (166 atoms): 5,490 s on 16 vCPUs (Intel Xeon)."]}